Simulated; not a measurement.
{"title": "Ordered monolayers of R–PO(OH)₂ (R = 12,12,12-trifluorododecyl) on bare Au(111)", "method": "Plane-wave PAW DFT in VASP 6.6.1, at 0 K with no vibrations. rev-vdW-DF2 relaxed the structures, and r²SCAN+rVV10, optB88-vdW and BEEF-vdW are single points on those. The three vdW-DFs use VASP's recommended PAW datasets at 500 eV, and r²SCAN+rVV10 harder ones at 600 eV. The single points have real-space projectors, a dipole correction and on a metal a finer mesh of k-points than the relaxations. Smearing is Gaussian, of 0.15 eV on a metal and otherwise 0.03, and energies are extrapolated to none. At each density, rigid molecules with extended chains were packed from random starts, the learned potential PET-MAD-S with D3 relaxed and varied the best of those, and DFT relaxed the lowest few. The free molecule is the lowest of up to four conformers, with its chain extended. A second search on the potential began from the lowest arrangements of the heads and their protons that it had found with ethyl tails.", "known_errors": "This kind of calculation missed our marks against measured monolayers, each of which was compared at its measured density, or else at the one with the lowest energy per molecule. For 33 layers the change of work function was off by 0.5 to 0.6 eV (69 to 87%, by the functional), mostly too negative, which is about as poor as guessing one value. Only 8 of those were measured from a clean face, and there rev-vdW-DF2 was off by 0.4 eV (56%). The tilts of 22 were off by 23° (109%), mostly too large. The thicknesses of 13 were off by 18%, and the densities of 18 by 19%, both mostly too small. The energies are unchecked. A second, harder search of 55 random layers found a packing over 0.1 eV lower for 3 of them, by up to 0.3 eV (16%). It moved their changes of work function, which depend strongly on the packing, by about 0.14 eV (12%) on average, and by up to 1.6 eV. Finer k-points moved 16 layers' energies by at most 0.02 eV (0.3% on average). The layer is a perfect crystal with at most three molecules in its cell, on a flat face. So small a cell can space the heads unevenly, which overstates a layer's crowding. A real layer has disordered chains, domains and pinholes, and may rebuild the face, as thiolates do on Cu, Ag and Au by binding adatoms. The search started from the stated form of the head, with acidic protons free to move, so another form may be lower. No barrier to forming the layer, or to its falling apart, was calculated. The energies leave out the entropy that a gas loses on binding, and any solvent, so they don't by themselves say which density forms. ", "face": {"name": "bare Au(111)", "made": "The slab was cut from the bulk crystal, with 4 atomic layers. The lowest 2 are held at the bulk's places. It keeps the lattice constants of r²SCAN+rVV10, and was relaxed again in each layer's own cell.", "caveat": "The slab lacks the real face's herringbone reconstruction."}, "molecule": {"formula": "C₁₂H₂₄F₃O₃P", "smiles": "OP(=O)(O)CCCCCCCCCCCC(F)(F)F", "R": "12,12,12-trifluorododecyl"}, "equation": "R–PO(OH)₂ → RPO₃H* + ½ H₂", "notation": "* marks what is on the face, and a negative energy is downhill from the clean face and the gas. A tilt is from the face's normal, and the thickness runs from the clean face's highest atom to each molecule's highest, both other than H, and is averaged over the cell's molecules. The change of work function is that of the vacuum level over the face, against that under the slab.", "layers": [{"molecules_per_nm²": 4.58, "area_per_molecule_Å²": 21.8, "molecules_in_the_cell": 1, "k_points": "9×9", "energy_of_the_equation_per_molecule_eV": {"rev-vdW-DF2": -1.42, "r²SCAN+rVV10": -1.64, "optB88-vdW": -2.0, "BEEF-vdW": -0.76}, "energy_per_area_in_rev-vdW-DF2_eV_per_nm²": -6.5, "change_of_work_function_eV": {"rev-vdW-DF2": 0.3, "r²SCAN+rVV10": 0.48, "optB88-vdW": 0.36, "BEEF-vdW": 0.58}, "work_function_of_the_clean_slab_eV": {"rev-vdW-DF2": 5.44, "r²SCAN+rVV10": 5.25, "optB88-vdW": 5.46, "BEEF-vdW": 5.34}, "tilt_of_each_tail_degrees": [37], "thickness_Å": 16.7, "gauche_bonds_within_the_cell's_tails": 0, "each_molecule's_bonds_to_the_face_Å": ["O–Au 2.21, O–Au 2.35"], "packings_relaxed_with_the_potential": 222, "DFT's_other_packings_above_it_eV_per_molecule": [0.0, 0.05]}, {"molecules_per_nm²": 3.92, "area_per_molecule_Å²": 25.5, "molecules_in_the_cell": 2, "k_points": "4×9", "energy_of_the_equation_per_molecule_eV": {"rev-vdW-DF2": -1.37, "r²SCAN+rVV10": -1.55, "optB88-vdW": -1.91, "BEEF-vdW": -0.81}, "energy_per_area_in_rev-vdW-DF2_eV_per_nm²": -5.4, "change_of_work_function_eV": {"rev-vdW-DF2": 0.49, "r²SCAN+rVV10": 0.65, "optB88-vdW": 0.53, "BEEF-vdW": 0.72}, "work_function_of_the_clean_slab_eV": {"rev-vdW-DF2": 5.49, "r²SCAN+rVV10": 5.3, "optB88-vdW": 5.51, "BEEF-vdW": 5.39}, "tilt_of_each_tail_degrees": [45, 43], "thickness_Å": 15.3, "gauche_bonds_within_the_cell's_tails": 0, "each_molecule's_bonds_to_the_face_Å": ["O–Au 2.21, O–Au 2.24", "O–Au 2.34, O–Au 2.44"], "packings_relaxed_with_the_potential": 236, "DFT's_other_packings_above_it_eV_per_molecule": [0.08, 0.12, 0.3]}, {"molecules_per_nm²": 3.43, "area_per_molecule_Å²": 29.1, "molecules_in_the_cell": 1, "k_points": "7×8", "energy_of_the_equation_per_molecule_eV": {"rev-vdW-DF2": -1.38, "r²SCAN+rVV10": -1.54, "optB88-vdW": -1.9, "BEEF-vdW": -0.88}, "energy_per_area_in_rev-vdW-DF2_eV_per_nm²": -4.7, "change_of_work_function_eV": {"rev-vdW-DF2": -0.07, "r²SCAN+rVV10": 0.07, "optB88-vdW": -0.03, "BEEF-vdW": 0.17}, "work_function_of_the_clean_slab_eV": {"rev-vdW-DF2": 5.46, "r²SCAN+rVV10": 5.26, "optB88-vdW": 5.48, "BEEF-vdW": 5.35}, "tilt_of_each_tail_degrees": [52], "thickness_Å": 14.1, "gauche_bonds_within_the_cell's_tails": 0, "each_molecule's_bonds_to_the_face_Å": ["O–Au 2.25, O–Au 2.33"], "packings_relaxed_with_the_potential": 240, "DFT's_other_packings_above_it_eV_per_molecule": [0.0, 0.16]}], "between_the_densities": {"molecules_per_nm²_with_the_lowest_energy_per_molecule": {"rev-vdW-DF2": 4.58, "r²SCAN+rVV10": 4.58, "optB88-vdW": 4.58, "BEEF-vdW": 3.43}, "one_density_is_within_0.05_eV_of_the_lowest_in_every_method": false, "energy_of_each_added_molecule_eV": {"from 3.43 to 3.92 per nm²": {"rev-vdW-DF2": -1.3, "r²SCAN+rVV10": -1.7, "optB88-vdW": -1.9, "BEEF-vdW": -0.4}, "from 3.92 to 4.58 per nm²": {"rev-vdW-DF2": -1.7, "r²SCAN+rVV10": -2.2, "optB88-vdW": -2.6, "BEEF-vdW": -0.4}}, "note": "An added molecule's energy is a small difference between two layers, which magnifies their errors several times."}, "structure_of_one_layer": {"molecules_per_nm²": 3.92, "cell_Å": [[-2.899, 10.044, 0.0], [-4.349, -2.511, 0.0], [0.0, 0.0, 42.0]], "atoms_Å": ["Au -2.90 6.70 1.00 held", "Au -5.80 3.35 3.37 held", "Au -4.34 2.56 5.81", "Au -2.84 1.74 8.11", "Au -5.80 6.70 1.00 held", "Au -4.35 5.86 3.37 held", "Au -2.88 5.05 5.82", "Au -1.44 4.26 8.18", "Au -1.45 4.18 1.00 held", "Au -4.35 0.84 3.37 held", "Au -2.91 0.04 5.71", "Au -1.43 -0.77 8.10", "Au -4.35 4.18 1.00 held", "Au -2.90 3.35 3.37 held", "Au -1.46 2.56 5.77", "Au -4.31 -0.81 8.09", "Au -4.35 -0.84 1.00 held", "Au -2.90 -1.67 3.37 held", "Au -4.34 7.55 5.73", "Au -2.92 6.81 8.18", "Au -2.90 1.67 1.00 held", "Au -1.45 0.84 3.37 held", "Au 0.00 0.03 5.71", "Au -5.82 6.81 8.12", "Au -1.45 -0.84 1.00 held", "Au -2.90 8.37 3.37 held", "Au -5.78 5.03 5.78", "Au -4.38 4.29 8.19", "O 1.36 3.36 10.16", "P 0.16 3.70 11.08", "O -1.18 3.95 10.35", "O 0.51 4.95 11.99", "C -0.05 2.31 12.22", "C 1.25 1.76 12.83", "C 1.86 2.61 13.94", "C 3.08 1.94 14.57", "C 3.73 2.73 15.70", "C 4.91 1.99 16.35", "C 5.57 2.75 17.50", "C 6.71 1.98 18.16", "C 7.35 2.72 19.33", "C 8.46 1.92 20.01", "C 9.06 2.67 21.21", "C 10.09 1.87 21.96", "F 10.65 2.59 22.98", "F 9.57 0.73 22.51", "F 11.13 1.47 21.15", "H 0.45 5.81 11.43", "H -0.56 1.54 11.61", "H -0.76 2.63 13.00", "H 1.02 0.76 13.23", "H 1.99 1.60 12.02", "H 2.13 3.61 13.55", "H 1.10 2.80 14.73", "H 3.83 1.73 13.78", "H 2.78 0.95 14.96", "H 2.97 2.95 16.48", "H 4.07 3.71 15.33", "H 4.55 1.01 16.72", "H 5.67 1.76 15.57", "H 4.80 3.00 18.26", "H 5.95 3.73 17.13", "H 7.48 1.74 17.40", "H 6.33 1.00 18.51", "H 6.57 2.97 20.07", "H 7.75 3.69 18.98", "H 8.06 0.95 20.35", "H 9.26 1.69 19.28", "H 8.27 2.93 21.93", "H 9.54 3.61 20.89", "O -3.44 7.04 10.54", "P -4.37 5.96 11.11", "O -4.21 4.55 10.51", "O -5.89 6.44 10.87", "C -4.14 5.86 12.90", "C -2.74 5.38 13.30", "C -2.46 5.61 14.78", "C -1.10 5.06 15.21", "C -0.72 5.46 16.64", "C 0.65 4.93 17.06", "C 1.05 5.40 18.46", "C 2.41 4.89 18.92", "C 2.78 5.38 20.32", "C 4.13 4.85 20.81", "C 4.40 5.23 22.27", "C 5.68 4.65 22.80", "F 5.91 5.01 24.09", "F 5.70 3.28 22.75", "F 6.78 5.07 22.08", "H -6.57 5.70 10.85", "H -4.93 5.21 13.31", "H -4.33 6.88 13.28", "H -2.64 4.30 13.06", "H -1.98 5.89 12.69", "H -2.49 6.70 14.99", "H -3.26 5.16 15.40", "H -0.32 5.40 14.51", "H -1.11 3.95 15.13", "H -1.49 5.10 17.35", "H -0.72 6.56 16.72", "H 0.65 3.82 17.03", "H 1.42 5.26 16.33", "H 0.28 5.07 19.19", "H 1.04 6.50 18.50", "H 3.19 5.21 18.20", "H 2.42 3.78 18.91", "H 1.99 5.07 21.03", "H 2.78 6.49 20.34", "H 4.15 3.75 20.71", "H 4.94 5.24 20.16", "H 3.59 4.86 22.92", "H 4.45 6.32 22.39"]}, "run_times": ["rev-vdW-DF2 relaxation of a molecule in VASP, with the learned potential PET-MAD-S choosing the steps, 4 runs (43 atoms): 434 to 1,027 s each on 32 vCPUs (AMD EPYC).", "single points of a molecule in VASP, in rev-vdW-DF2, optB88-vdW, BEEF-vdW (43 atoms): 532 s on 32 vCPUs (AMD EPYC).", "single points of a molecule in VASP, in r²SCAN+rVV10 (43 atoms): 418 s on 32 vCPUs (AMD EPYC).", "rev-vdW-DF2 relaxation of a molecule in VASP, with the learned potential PET-MAD-S choosing the steps (2 atoms): 160 s on 8 vCPUs (AMD EPYC).", "single points of a molecule in VASP, in rev-vdW-DF2, optB88-vdW, BEEF-vdW (2 atoms): 206 s on 8 vCPUs (AMD EPYC).", "single points of a molecule in VASP, in r²SCAN+rVV10 (2 atoms): 183 s on 8 vCPUs (AMD EPYC).", "search over packings with the learned potential PET-MAD-S and D3, 12 runs (24 to 58 atoms): 103 to 588 s each on 16 vCPUs (AMD EPYC, Intel Xeon).", "rev-vdW-DF2 relaxation in VASP, with the learned potential PET-MAD-S choosing the steps, 10 runs (54 to 112 atoms): 714 to 2,310 s each on 32 vCPUs (AMD EPYC, Intel Xeon).", "rev-vdW-DF2 relaxation in VASP, with the learned potential PET-MAD-S choosing the steps, 6 runs (12 to 28 atoms): 369 to 1,028 s each on 16 vCPUs (AMD EPYC, Intel Xeon).", "single points in VASP, in rev-vdW-DF2, optB88-vdW, BEEF-vdW, 3 runs (54 to 112 atoms): 1,217 to 3,617 s each on 32 vCPUs (AMD EPYC).", "single points in VASP, in r²SCAN+rVV10, 6 runs (12 to 112 atoms): 1,267 to 6,409 s each on 32 vCPUs (AMD EPYC, Intel Xeon).", "single points in VASP, in rev-vdW-DF2, with spin, 3 runs (54 to 112 atoms): 627 to 1,187 s each on 32 vCPUs (Intel Xeon).", "single points in VASP, in rev-vdW-DF2, optB88-vdW, BEEF-vdW, 3 runs (12 to 28 atoms): 998 to 2,439 s each on 16 vCPUs (AMD EPYC).", "search over packings with the learned potential PET-MAD-S and D3, 6 runs (52 to 112 atoms): 321 to 1,165 s each on 32 vCPUs (AMD EPYC)."]}